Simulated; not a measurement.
{"material": "I-42d CuInSe₂(110) on Pmc2₁ ScAlN₂(110) [wurtzite (10-10)]", "family": "junctions of semiconductors and insulators", "design": {"substrate": "ScAlN2", "film": "CuInSe2", "fit": 1}, "method": "One abrupt interface between two stoichiometric slabs in vacuum, at 0 K, with the film strained to the substrate. Indices are on the axes of each space group's standard setting. Each crystal was relaxed beforehand in r²SCAN+rVV10 in VASP. The learned potential PET-MAD ranked its faces and endings, and with D3 chose the arrangement, and but for magnetic metals and some other magnets set the film's thinning and inner displacements and each slab's far face, which DFT holds as they are. r²SCAN+rVV10 in our DFT code (PAW, 480 eV, dipole correction) relaxed up to 6 Å on each side of the interface, and the same atoms of each slab alone, for up to three pairs of endings. The values are those of the pair with the highest work of separation less the cost of its two cuts, which is the potential's less what the bare slabs gain in DFT. Band edges are those of the unstrained bulk crystals in HSE06, plus any spin–orbit shift from r²SCAN in VASP, lined up by the atoms' potentials in each slab's middle, and followed to the interface along any field there.", "check_against_measurements": {"summary": "The valence offsets were compared with published measurements on 103 pairs, whatever face was measured, and the conduction offsets on 40, many of them derived from measured gaps. They were 0.91 and 0.93 eV off (root mean square). Half of the valence offsets were within 0.38 eV, but 19 missed by over 1 eV, and the worst by 3.9 eV. Sorted afterwards, those with a face that is said to be made neutral by a partly filled plane, or with a warning of a field, did no better than predicting no change, and those with a gap of over 6 eV were about 1.2 eV off. The work and the dipole are unchecked. About a fifth of the library was added after this comparison: most of its magnets, ordered alloys and semimetals, every crystal of over 24 atoms, and those with Pr, Nd or a noble gas.", "properties": {"valence offset": {"bar": "missed, with a mean error in a change of 0.92 eV, against a bar of 0.35 and 1.76 for predicting no change", "least_change_taken_as_resolved": "0.95 eV"}, "conduction offset": {"bar": "missed, with a mean error in a change of 0.70 eV, against a bar of 0.35 and 1.42 for predicting no change", "least_change_taken_as_resolved": "0.95 eV"}}}, "known_limit": "Our DFT code often warns that a k-mesh, which is shifted off Γ, lacks the crystal's symmetry. For 107 bulk crystals with that warning, the HSE06 gaps were within 0.1 eV of VASP's. Its effect on the slabs is untested.", "warnings": ["ScAlN₂ is a small ordered cell, which stands for a crystal whose mixed atoms are usually disordered. Its gap and band edges may differ from a random one's by a few tenths of an eV.", "Nothing tests how far the two crystals would react in time, or whether this interface could be grown. Other faces, endings or oxygen contents can give very different values."], "caution": "Some of these results are doubtful; see the notes after them.", "substrate": {"formula": "ScAlN2", "space_group": "Pmc2_1", "lattice_lengths_A": [3.322, 5.916, 4.934], "face": "(110)", "cells_in_the_ending": 1, "outer_planes_before_relaxing": "ScAlN₂, ScAlN₂ at 1.0 Å, ScAlN₂ at 3.0 Å", "on_the_relaxed_bare_face": "each element's outermost atom lies at a depth of 0.0 Å for Sc, 0.1 Å for N and 0.5 Å for Al", "hse06_gap_eV": 4.21, "r2scan_rvv10_gap_without_spin_orbit_coupling_eV": 3.37, "spin_orbit_coupling_included": false, "bare_ionisation_energy_eV": 5.17, "bare_electron_affinity_eV": 0.96}, "film": {"formula": "CuInSe2", "space_group": "I-42d", "lattice_lengths_A": [5.786, 5.786, 11.613], "face": "(110)", "cells_in_the_ending": 1, "outer_planes_before_relaxing": "CuInSe₂, CuInSe₂ at 2.2 Å", "on_the_relaxed_bare_face": "each element's outermost atom lies at a depth of 0.0 Å for Se, 0.8 Å for Cu and 0.8 Å for In", "note": "The lattice lengths are the unstrained crystal's, and the bare levels the strained film's.", "hse06_gap_eV": 0.74, "r2scan_rvv10_gap_without_spin_orbit_coupling_eV": 0.03, "spin_orbit_coupling_included": true, "bare_ionisation_energy_eV": 5.54, "bare_electron_affinity_eV": 4.79}, "fit": "2 cells of CuInSe₂(110) on 3 of ScAlN₂(110), with [1-10] along [1-11], in 100.4 Å² and 256 atoms; the film is strained by +4.2% and +1.4% in the plane and −2.4% along its normal", "values": {"valence_offset_eV": 0.99, "conduction_offset_eV": -2.48, "work_of_separation_J_per_m2": 1.2, "shortest_distance_across_A": 1.86, "interface_dipole_eV": 1.36, "alignment": "straddling (type I), with the lower conduction edge in CuInSe₂ and the higher valence edge in CuInSe₂"}, "standard_errors": {}, "definitions": {"valence_offset_eV": "The film's valence edge less the substrate's.", "conduction_offset_eV": "The film's conduction edge less the substrate's.", "work_of_separation_J_per_m2": "The energy to part the interface into two relaxed slabs, with the film still strained.", "shortest_distance_across_A": "The shortest distance between an atom of the substrate and one of the film.", "interface_dipole_eV": "How far joining raises the film's levels against the substrate's, from where a common vacuum level puts them."}, "search": ["the learned potential PET-MAD, with D3's dispersion, relaxed 32 placings, and has a work of separation of 1.23 J/m² for this one", "ScAlN₂ ends, before relaxing and in one cell of its face, in ScAlN₂, ScAlN₂ at 1.0 Å, ScAlN₂ at 3.0 Å", "CuInSe₂ ends, before relaxing and in one cell of its face, in CuInSe₂, CuInSe₂ at 2.2 Å", "ScAlN₂'s indices are on its ordered cell's axes, and its (110) is the (10-10) face of its parent wurtzite"], "other_endings": [], "bonding": "shortest distance across 1.86 Å (Cu–N, the film's atom first); contacts within 1.17 times their covalent radii and 0.7 Å of both atoms' shortest: Cu–N 1.0 per nm² at 1.86 Å, In–N 2.0 per nm² at 2.11–2.12 Å, Se–Al 2.0 per nm² at 2.49–2.58 Å, Se–Sc 2.0 per nm² at 2.73–2.81 Å, Cu–Sc 1.0 per nm² at 2.97 Å", "structure": {"cell_A": [[4.934, 6.784, 0.0], [-9.868, 6.784, 0.0], [0.0, 0.0, 53.76]], "symbols": "N Sc Al N N Al Sc N N Sc Al N N Al Sc N N Sc Al N N Al Sc N N Sc Al N N Al Sc N N Sc Al N N Al Sc N N Sc Al N N Al Sc N N Sc Al N N Al Sc N N Sc Al N N Al Sc N N Sc Al N N Al Sc N N Sc Al N N Al Sc N N Sc Al N N Al Sc N N Sc Al N N Al Sc N N Sc Al N N Al Sc N N Sc Al N N Al Sc N N Sc Al N N Al Sc N N Sc Al N N Al Sc N N Sc Al N N Al Sc N N Sc Al N N Al Sc N N Sc Al N N Al Sc N N Sc Al N N Al Sc N N Sc Al N N Al Sc N Se Cu In Se Se Cu In Se Se Cu In Se Se Cu In Se Se Cu In Se Se Cu In Se Se Cu In Se Se Cu In Se Se Cu In Se Se Cu In Se Se Cu In Se Se Cu In Se Se Cu In Se Se Cu In Se Se Cu In Se Se Cu In Se Se Cu In Se Se Cu In Se Se Cu In Se Se Cu In Se Se Cu In Se Se Cu In Se", "substrate_atoms": 168, "positions_from_the_learned_potential_A": [[-5.37, 4.73, 6.74], [-2.42, 11.46, 6.58], [-2.27, 8.01, 7.06], [-0.53, 7.91, 6.69], [-7.93, 6.41, 7.51], [-4.9, 13.14, 7.54], [-0.01, 9.66, 7.57], [-2.77, 9.68, 7.67], [-5.26, 6.38, 9.51], [-7.41, 6.29, 9.54], [-2.37, 9.66, 9.59], [-0.5, 9.54, 9.59], [-2.96, 8.08, 10.4], [-4.86, 7.99, 10.47], [-4.94, 4.52, 10.51], [-2.78, 11.26, 10.56], [-0.31, 8.01, 12.37], [-2.47, 7.97, 12.4], [-2.38, 11.28, 12.44], [-5.43, 4.39, 12.5], [-2.96, 9.74, 13.31], [-4.84, 9.63, 13.37], [-4.94, 6.16, 13.41], [-7.71, 6.12, 13.44], [-0.31, 9.64, 15.27], [-2.47, 9.59, 15.29], [-7.31, 6.12, 15.34], [-5.43, 6.02, 15.4], [-2.96, 11.36, 16.21], [-4.84, 11.26, 16.26], [-0.0, 7.78, 16.31], [-2.77, 7.74, 16.33], [-5.24, 4.48, 18.17], [-2.47, 11.22, 18.19], [-2.38, 7.75, 18.23], [-0.5, 7.64, 18.29], [-7.9, 6.2, 19.1], [-4.84, 12.88, 19.16], [-0.0, 9.41, 19.21], [-2.77, 9.37, 19.23], [-5.25, 6.15, 21.08], [-7.41, 6.07, 21.11], [-2.38, 9.38, 21.13], [-0.5, 9.28, 21.19], [-2.99, 7.89, 22.06], [-4.88, 7.77, 22.09], [-4.93, 4.28, 22.05], [-2.78, 10.96, 22.13], [-0.15, 7.79, 24.0], [-2.45, 7.76, 24.02], [-2.33, 10.99, 24.0], [-5.37, 4.09, 24.08], [-3.03, 9.54, 25.1], [-4.89, 9.44, 24.9], [-5.05, 5.95, 24.96], [-7.65, 5.87, 24.71], [-5.37, 11.51, 6.74], [2.52, 4.68, 6.58], [-7.2, 8.01, 7.06], [-5.46, 7.91, 6.69], [1.93, 6.41, 7.51], [0.04, 6.36, 7.54], [-4.94, 9.66, 7.57], [-7.7, 9.68, 7.67], [4.61, 6.38, 9.51], [2.46, 6.29, 9.54], [-7.3, 9.66, 9.59], [-5.43, 9.54, 9.59], [-7.9, 8.08, 10.4], [0.08, 1.21, 10.47], [-4.94, 11.3, 10.51], [2.16, 4.48, 10.56], [-5.24, 8.01, 12.37], [-7.4, 7.97, 12.4], [2.56, 4.5, 12.44], [-5.43, 11.18, 12.5], [1.97, 2.95, 13.31], [0.09, 2.85, 13.37], [-4.94, 12.94, 13.41], [2.16, 6.12, 13.44], [-5.24, 9.64, 15.27], [-7.4, 9.59, 15.29], [2.56, 6.12, 15.34], [-5.43, 12.8, 15.4], [1.97, 4.58, 16.21], [0.09, 4.47, 16.26], [-4.94, 7.78, 16.31], [-7.71, 7.74, 16.33], [-5.24, 11.26, 18.17], [2.46, 4.44, 18.19], [-7.31, 7.75, 18.23], [-5.43, 7.64, 18.29], [1.97, 6.2, 19.1], [0.09, 6.1, 19.16], [-4.94, 9.41, 19.21], [-7.71, 9.37, 19.23], [-5.22, 12.86, 21.04], [2.49, 6.05, 21.06], [-7.32, 9.39, 21.13], [-5.44, 9.31, 21.2], [-7.9, 7.85, 21.99], [0.09, 0.91, 21.99], [-4.96, 11.06, 22.14], [2.15, 4.22, 22.15], [-5.34, 7.86, 24.01], [-7.53, 7.79, 24.01], [2.4, 4.24, 24.1], [-5.55, 10.97, 24.13], [1.46, 2.75, 24.95], [-0.41, 2.63, 24.48], [-4.74, 12.68, 25.06], [2.04, 5.81, 25.08], [-0.44, 4.73, 6.74], [-2.42, 4.68, 6.58], [2.67, 8.01, 7.06], [-0.53, 1.12, 6.69], [-3.0, 6.41, 7.51], [-4.9, 6.36, 7.54], [-0.01, 2.88, 7.57], [-2.77, 2.9, 7.67], [-0.33, 6.38, 9.51], [-2.48, 6.29, 9.54], [-2.37, 2.87, 9.59], [-0.5, 2.75, 9.59], [1.97, 8.08, 10.4], [0.08, 7.99, 10.47], [-0.01, 4.52, 10.51], [-2.78, 4.48, 10.56], [-0.31, 1.23, 12.37], [2.46, 7.97, 12.4], [-2.38, 4.5, 12.44], [-0.5, 4.39, 12.5], [-2.96, 2.95, 13.31], [0.09, 9.63, 13.37], [-0.0, 6.16, 13.41], [-2.77, 6.12, 13.44], [-0.31, 2.85, 15.27], [-2.47, 2.81, 15.29], [-2.38, 6.12, 15.34], [-0.5, 6.02, 15.4], [-2.96, 4.58, 16.21], [-4.84, 4.47, 16.26], [-0.0, 1.0, 16.31], [2.16, 7.74, 16.33], [-0.31, 4.48, 18.17], [-2.47, 4.44, 18.19], [2.56, 7.75, 18.23], [-0.5, 0.86, 18.29], [-2.96, 6.2, 19.1], [-4.84, 6.1, 19.16], [-0.0, 2.63, 19.21], [-2.77, 2.59, 19.23], [-0.33, 6.16, 21.03], [-2.5, 6.12, 21.09], [-2.37, 2.58, 21.11], [-0.49, 2.5, 21.21], [1.99, 7.8, 21.97], [0.12, 7.74, 22.03], [0.01, 4.34, 22.0], [-2.8, 4.22, 21.97], [-0.33, 0.81, 23.86], [2.48, 7.54, 23.96], [-2.39, 4.39, 23.83], [-0.52, 4.42, 23.96], [-2.5, 2.68, 24.63], [0.53, 9.43, 24.73], [-0.01, 6.01, 25.12], [-3.07, 5.93, 24.57], [-8.92, 6.79, 47.06], [1.29, 2.29, 46.37], [-3.65, 5.47, 46.33], [-6.55, 9.93, 47.18], [-0.46, 3.27, 45.11], [-5.36, 9.45, 45.17], [-7.61, 5.89, 45.0], [-5.21, 6.95, 44.89], [-6.46, 10.23, 43.13], [3.44, 5.9, 43.08], [0.94, 2.47, 43.03], [-9.02, 6.63, 42.89], [-5.32, 6.63, 41.14], [-0.26, 5.88, 41.03], [-5.2, 9.26, 41.03], [-0.25, 3.44, 40.9], [-8.88, 6.83, 39.15], [0.97, 2.49, 39.03], [3.44, 5.87, 39.02], [-6.55, 10.02, 38.91], [-0.38, 3.23, 37.15], [-5.19, 9.27, 37.03], [-7.66, 5.87, 37.04], [-5.19, 6.83, 36.91], [-6.42, 10.22, 35.16], [3.44, 5.88, 35.03], [0.97, 2.48, 35.03], [-9.02, 6.63, 34.92], [-5.32, 6.63, 33.15], [-0.26, 5.88, 33.04], [-5.2, 9.26, 33.04], [-0.25, 3.44, 32.91], [-8.91, 6.89, 31.25], [0.82, 2.53, 30.92], [3.45, 5.88, 31.01], [-6.66, 10.02, 30.99], [-0.35, 3.31, 28.92], [-5.18, 9.16, 29.31], [-7.73, 5.87, 29.14], [-5.23, 6.76, 28.89], [-5.89, 10.14, 27.24], [2.69, 5.53, 26.87], [1.52, 2.57, 27.06], [-9.41, 6.97, 27.53], [-1.52, 6.79, 47.06], [-1.18, 9.08, 46.37], [3.76, 5.47, 46.33], [-4.09, 3.15, 47.18], [-2.93, 10.06, 45.11], [-2.9, 2.67, 45.17], [-0.21, 5.89, 45.0], [2.19, 6.95, 44.89], [-3.99, 3.44, 43.13], [-3.97, 5.9, 43.08], [-1.53, 9.25, 43.03], [-1.62, 6.63, 42.89], [2.08, 6.63, 41.14], [-7.66, 5.88, 41.03], [-2.73, 2.48, 41.03], [-2.72, 10.23, 40.9], [-1.48, 6.83, 39.15], [-1.49, 9.27, 39.03], [-3.96, 5.87, 39.02], [-4.09, 3.24, 38.91], [-2.85, 10.02, 37.15], [-2.73, 2.49, 37.03], [-0.26, 5.87, 37.04], [2.22, 6.83, 36.91], [-3.95, 3.44, 35.16], [-3.96, 5.88, 35.03], [-1.5, 9.26, 35.03], [-1.62, 6.63, 34.92], [2.08, 6.63, 33.15], [-7.66, 5.88, 33.04], [-2.73, 2.48, 33.04], [-2.72, 10.23, 32.91], [-1.54, 6.89, 31.27], [-1.38, 9.32, 31.08], [-3.97, 5.86, 31.04], [-3.99, 3.23, 30.86], [-2.91, 10.04, 29.36], [-2.72, 2.49, 28.89], [-0.25, 5.91, 29.26], [2.18, 6.79, 28.87], [-4.46, 3.15, 27.16], [-3.72, 5.36, 27.55], [-2.11, 9.35, 27.0], [-1.73, 6.64, 27.25]], "relaxed_positions_A": [[-5.37, 4.73, 6.74], [-2.42, 11.46, 6.58], [-2.27, 8.01, 7.06], [-0.53, 7.91, 6.69], [-7.93, 6.41, 7.51], [-4.9, 13.14, 7.54], [-0.01, 9.66, 7.57], [-2.77, 9.68, 7.67], [-5.26, 6.38, 9.51], [-7.41, 6.29, 9.54], [-2.37, 9.66, 9.59], [-0.5, 9.54, 9.59], [-2.96, 8.08, 10.4], [-4.86, 7.99, 10.47], [-4.94, 4.52, 10.51], [-2.78, 11.26, 10.56], [-0.31, 8.01, 12.37], [-2.47, 7.97, 12.4], [-2.38, 11.28, 12.44], [-5.43, 4.39, 12.5], [-2.96, 9.74, 13.31], [-4.84, 9.63, 13.37], [-4.94, 6.16, 13.41], [-7.71, 6.12, 13.44], [-0.31, 9.64, 15.27], [-2.47, 9.59, 15.29], [-7.31, 6.12, 15.34], [-5.43, 6.02, 15.4], [-2.96, 11.36, 16.21], [-4.84, 11.26, 16.26], [-0.0, 7.78, 16.31], [-2.77, 7.74, 16.33], [-5.24, 4.48, 18.17], [-2.47, 11.22, 18.19], [-2.38, 7.75, 18.23], [-0.5, 7.64, 18.29], [-7.9, 6.2, 19.1], [-4.84, 12.88, 19.16], [-0.0, 9.41, 19.21], [-2.77, 9.37, 19.23], [-5.25, 6.14, 21.08], [-7.42, 6.06, 21.12], [-2.38, 9.38, 21.12], [-0.49, 9.28, 21.19], [-2.99, 7.89, 22.05], [-4.87, 7.76, 22.1], [-4.94, 4.28, 22.06], [-2.78, 10.95, 22.13], [-0.17, 7.78, 24.0], [-2.45, 7.77, 24.01], [-2.32, 10.98, 24.01], [-5.36, 4.08, 24.08], [-3.02, 9.54, 25.1], [-4.88, 9.42, 24.91], [-5.0, 5.93, 24.97], [-7.68, 5.85, 24.7], [-5.37, 11.51, 6.74], [2.52, 4.68, 6.58], [-7.2, 8.01, 7.06], [-5.46, 7.91, 6.69], [1.93, 6.41, 7.51], [0.04, 6.36, 7.54], [-4.94, 9.66, 7.57], [-7.7, 9.68, 7.67], [4.61, 6.38, 9.51], [2.46, 6.29, 9.54], [-7.3, 9.66, 9.59], [-5.43, 9.54, 9.59], [-7.9, 8.08, 10.4], [0.08, 1.21, 10.47], [-4.94, 11.3, 10.51], [2.16, 4.48, 10.56], [-5.24, 8.01, 12.37], [-7.4, 7.97, 12.4], [2.56, 4.5, 12.44], [-5.43, 11.18, 12.5], [1.97, 2.95, 13.31], [0.09, 2.85, 13.37], [-4.94, 12.94, 13.41], [2.16, 6.12, 13.44], [-5.24, 9.64, 15.27], [-7.4, 9.59, 15.29], [2.56, 6.12, 15.34], [-5.43, 12.8, 15.4], [1.97, 4.58, 16.21], [0.09, 4.47, 16.26], [-4.94, 7.78, 16.31], [-7.71, 7.74, 16.33], [-5.24, 11.26, 18.17], [2.46, 4.44, 18.19], [-7.31, 7.75, 18.23], [-5.43, 7.64, 18.29], [1.97, 6.2, 19.1], [0.09, 6.1, 19.16], [-4.94, 9.41, 19.21], [-7.71, 9.37, 19.23], [-5.22, 12.86, 21.04], [2.5, 6.05, 21.06], [-7.31, 9.38, 21.13], [-5.44, 9.31, 21.2], [-7.89, 7.85, 22.0], [0.1, 0.9, 22.0], [-4.96, 11.05, 22.15], [2.14, 4.22, 22.14], [-5.34, 7.83, 24.01], [-7.53, 7.77, 24.03], [2.4, 4.21, 24.1], [-5.55, 10.94, 24.13], [1.47, 2.74, 24.95], [-0.4, 2.61, 24.48], [-4.76, 12.65, 25.08], [2.0, 5.79, 25.04], [-0.44, 4.73, 6.74], [-2.42, 4.68, 6.58], [2.67, 8.01, 7.06], [-0.53, 1.12, 6.69], [-3.0, 6.41, 7.51], [-4.9, 6.36, 7.54], [-0.01, 2.88, 7.57], [-2.77, 2.9, 7.67], [-0.33, 6.38, 9.51], [-2.48, 6.29, 9.54], [-2.37, 2.87, 9.59], [-0.5, 2.75, 9.59], [1.97, 8.08, 10.4], [0.08, 7.99, 10.47], [-0.01, 4.52, 10.51], [-2.78, 4.48, 10.56], [-0.31, 1.23, 12.37], [2.46, 7.97, 12.4], [-2.38, 4.5, 12.44], [-0.5, 4.39, 12.5], [-2.96, 2.95, 13.31], [0.09, 9.63, 13.37], [-0.0, 6.16, 13.41], [-2.77, 6.12, 13.44], [-0.31, 2.85, 15.27], [-2.47, 2.81, 15.29], [-2.38, 6.12, 15.34], [-0.5, 6.02, 15.4], [-2.96, 4.58, 16.21], [-4.84, 4.47, 16.26], [-0.0, 1.0, 16.31], [2.16, 7.74, 16.33], [-0.31, 4.48, 18.17], [-2.47, 4.44, 18.19], [2.56, 7.75, 18.23], [-0.5, 0.86, 18.29], [-2.96, 6.2, 19.1], [-4.84, 6.1, 19.16], [-0.0, 2.63, 19.21], [-2.77, 2.59, 19.23], [-0.34, 6.15, 21.04], [-2.51, 6.12, 21.1], [-2.37, 2.57, 21.11], [-0.48, 2.49, 21.2], [1.99, 7.79, 21.96], [0.12, 7.73, 22.03], [0.01, 4.33, 22.0], [-2.81, 4.2, 21.96], [-0.33, 0.79, 23.87], [2.48, 7.53, 23.95], [-2.38, 4.37, 23.81], [-0.52, 4.4, 23.95], [-2.5, 2.67, 24.62], [0.54, 9.42, 24.74], [-0.05, 5.99, 25.1], [-3.04, 5.92, 24.53], [-8.9, 6.79, 47.08], [1.3, 2.29, 46.39], [-3.63, 5.47, 46.35], [-6.54, 9.93, 47.21], [-0.45, 3.27, 45.13], [-5.35, 9.45, 45.19], [-7.59, 5.89, 45.03], [-5.2, 6.95, 44.91], [-6.44, 10.23, 43.15], [3.45, 5.89, 43.1], [0.95, 2.46, 43.05], [-9.01, 6.62, 42.92], [-5.3, 6.62, 41.17], [-0.24, 5.88, 41.05], [-5.18, 9.26, 41.06], [-0.24, 3.44, 40.93], [-8.87, 6.83, 39.18], [0.99, 2.48, 39.06], [3.45, 5.87, 39.05], [-6.54, 10.02, 38.94], [-0.37, 3.23, 37.17], [-5.18, 9.27, 37.06], [-7.65, 5.87, 37.06], [-5.17, 6.83, 36.93], [-6.4, 10.22, 35.18], [3.46, 5.87, 35.06], [0.99, 2.48, 35.05], [-9.0, 6.62, 34.94], [-5.3, 6.62, 33.18], [-0.24, 5.88, 33.06], [-5.18, 9.26, 33.07], [-0.24, 3.44, 32.94], [-8.89, 6.89, 31.26], [0.84, 2.52, 30.94], [3.49, 5.86, 31.04], [-6.64, 10.01, 31.0], [-0.31, 3.34, 28.94], [-5.15, 9.18, 29.3], [-7.73, 5.87, 29.14], [-5.23, 6.77, 28.91], [-5.83, 10.1, 27.21], [2.42, 5.91, 26.85], [1.57, 2.6, 27.05], [-9.41, 7.01, 27.53], [-1.5, 6.79, 47.08], [-1.16, 9.07, 46.39], [3.77, 5.47, 46.35], [-4.07, 3.14, 47.21], [-2.91, 10.05, 45.13], [-2.88, 2.66, 45.19], [-0.19, 5.89, 45.03], [2.2, 6.95, 44.91], [-3.98, 3.44, 43.15], [-3.95, 5.89, 43.1], [-1.52, 9.25, 43.05], [-1.61, 6.62, 42.92], [2.1, 6.62, 41.17], [-7.64, 5.88, 41.05], [-2.71, 2.48, 41.06], [-2.7, 10.22, 40.93], [-1.47, 6.83, 39.18], [-1.48, 9.27, 39.06], [-3.95, 5.87, 39.05], [-4.07, 3.23, 38.94], [-2.84, 10.02, 37.17], [-2.71, 2.48, 37.06], [-0.25, 5.87, 37.06], [2.23, 6.83, 36.93], [-3.94, 3.44, 35.18], [-3.94, 5.87, 35.06], [-1.48, 9.26, 35.05], [-1.6, 6.62, 34.94], [2.1, 6.62, 33.18], [-7.64, 5.88, 33.06], [-2.71, 2.48, 33.07], [-2.7, 10.22, 32.94], [-1.53, 6.89, 31.3], [-1.35, 9.32, 31.1], [-3.96, 5.86, 31.06], [-3.98, 3.23, 30.89], [-2.89, 10.04, 29.38], [-2.7, 2.57, 28.89], [-0.25, 5.94, 29.25], [2.18, 6.87, 28.95], [-4.48, 3.17, 27.17], [-3.73, 5.36, 27.6], [-2.12, 9.36, 27.01], [-1.74, 6.65, 27.25]], "largest_force_eV_per_A": 0.034}, "notes_on_the_results": {"warnings": ["r²SCAN all but closes CuInSe₂'s gap, so its edges are less sure."]}, "run_times": ["structure search with the learned potential PET-MAD and D3 (256 atoms): 386 s on 16 vCPUs (Intel Xeon).", "r²SCAN+rVV10 potentials and edges of a bulk crystal in our DFT code, 2 runs (8 atoms): 4 to 10 s each on 16 vCPUs (AMD EPYC).", "HSE06 band edges of a bulk crystal in our DFT code, 2 runs (8 atoms): 5 to 13 s each on 16 vCPUs (AMD EPYC).", "r²SCAN+rVV10 relaxation of a slab in our DFT code, 3 runs (88 to 256 atoms): 93 to 1,103 s each on 16 vCPUs (AMD EPYC).", "r²SCAN+rVV10 single point of a slab in our DFT code, 3 runs (88 to 256 atoms): 90 to 585 s each on 16 vCPUs (AMD EPYC)."]}